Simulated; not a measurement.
{"film": "amorphous In–Ga–Zn oxide (In:Ga:Zn = 3:1:2)", "defect": "one added F", "series": "Added F atoms in amorphous In–Ga–Zn oxide (In:Ga:Zn = 3:1:2), from site to site", "method": "Plane-wave PAW DFT in our DFT code, at the one k-point (¼, ¼, ¼) and at the film's own fixed lattice. r²SCAN found the structures, with the middle of a smooth cutoff at 330 eV in the searches and then at 540 eV. HSE06, DD-PBE0 and HISS are single points at those structures, at 510 eV. DD-PBE0 has 1/ε∞ = 0.26 of exact exchange, by the film's calculated ε∞, and HISS is a double range-separated hybrid. An even number of electrons was relaxed without spin, and then tested for a lower magnetic state in r²SCAN, but not in the hybrids. \"HSE06, relaxed\" is no single point, but has each structure converged again in HSE06. At each charge DFT relaxed starting structures about the site. Where a first round of those gave a form of the wanted sort, with an even number of electrons, a learned potential proposed more. The lowest form of that sort was taken, which needn't be the lowest in the cell. Where hops were searched, it then settled, step by step, into any lower minimum that it reaches with its charge kept, either over less than 0.2 eV or, if that minimum is no hop away, by a way no higher than its lowest hop. The film wasn't annealed about it. Only the ion F⁻ was searched, between the film's atoms or in the place of an O that it pushes out. The first starts lay within about 3.5 Å of the chosen O, and were followed wherever they relaxed to. A hop moves the defect by over 1.5 Å, or changes which anions are bonded to each other. It keeps its charge all the way, and in r²SCAN has a barrier back of at least 0.15 eV. Ways on which the charge leaves for a band weren't aimed at, and don't count. A move of under 2.5 Å counts only if the ion both loses a metal and gains one. Changing places with an O was hardly searched. A hop may only cross the void that it's in, and leaving that can take several times as much, so the lowest doesn't show how mobile it is. A hop's barrier is r²SCAN's highest saddle over the start, with no zero-point energy or correction for images. Where it has several, those within 0.1 eV of that one were tested too, and some lower ones, as where its prefactor is large. Its rate adds the waiting time over any of them that lengthens the wait by a quarter or more in some method. An untested one may still be the slowest. A rate is along that one way, and counts no time in any minimum but the start. A hop's end may fall further. A single hop may be undone, so these aren't the activation energies of diffusion. Climbing-image nudged elastic bands (NEBs) ran towards the likeliest neighbouring minima. A saddle was sought at each hump, and any that converged was relaxed down both sides, until saddles, or NEBs with no hump, joined the two ends, or a few rounds had run. The lowest hops found are given, with each sort of end in turn. Rates are from harmonic transition-state theory with quantum modes and no thermal expansion, times Skodje and Truhlar's tunnelling factor for a parabolic barrier. A prefactor is one saddle's rate divided by exp(−barrier/kT), so it includes the zero-point energy, which the barrier leaves out. Every method's rate has r²SCAN's prefactor, in which any other mode within 15 cm⁻¹ of zero counts as 15. The modes are the whole cell's, at the lower cutoff. Structures and charges are r²SCAN's. A way that was still unjoined after a few rounds of NEBs was dropped, unless those put it under every joined hop, in which case more were run. In, Ga and Zn count as bonded to O, F or N within 2.65, 2.35 and 2.5 Å, and to Cl within 0.35 more. Two anions are bonded within 2.1 Å, or 2.3 with Cl. A metal's count of O leaves out an added O₂. Its bond to O is broken or made if it passes that length by 0.15 Å on both sides.", "film's_making": "The film is modelled by 7 cubic, periodic and stoichiometric cells of 168 atoms, with no surface and no hydrogen of their own. A learned potential cooled each from a melt, at 10 K/ps from 1,900 to 700 K, at no pressure. 1 more of this film's cells was dropped for beginning to crystallise. r²SCAN relaxed the cells to zero pressure, though a cube keeps a shear stress of about 1 GPa, and aged them: it put a vacancy (neutral, and +2) or a proton at each O, or a hydride beside each metal atom, relaxed, undid that and relaxed again, and kept any form that was over 0.04 eV lower with no O–O or metal–metal bond. A wider search can still find lower ones. A sputtered or ALD film isn't made so, and its structure may differ.", "known_errors": "At 14 sites of seven such defects in two compositions, r²SCAN's search was repeated with about twice the starts and paths. Two, of F and Cl in an O's place, found lower starts and hadn't ended. Of the others' 14 lowest barriers, eight stayed within 0.05 eV, and six fell, by 3 to 23%, so a lower hop is often missed. Converged again in cells four times as large, in r²SCAN at the lower cutoff, 13 barriers moved by 0.06 eV (root mean square; 4% of their mean), and one of them by about 20%. Another, which moves 26 atoms, didn't converge there. At the same structures, 94 r²SCAN barriers, none of them O₂'s, differed in VASP by 0.05 eV (root mean square; 4% of their mean), and the oxide ion's by 9%. Against the RPA at the same structures, 131 barriers of F, Cl, N₂ and the oxide ion differed by 8% in r²SCAN, 4% in HSE06, 5% in DD-PBE0 and 14% in HISS (root mean squares, over their mean of 1.3 eV). These defects' prefactors weren't tested, and nor was the harmonic approximation.", "lab_check": "We know of no measured barrier or rate that is surely this defect's, so these values are unchecked.", "cell": {"atoms": "In36 Ga12 Zn24 O96", "side_Å": 12.89, "film's_density_g/cm³": 6.19}, "site": "cell 7, site 147, an O that was chosen at random, apart from its cell's others", "charges": [{"charge": "−1", "start": {"it_is": "a fluoride ion", "its_anions": [{"atom": "F", "its_metals_(and_how_many_O_each_has)": "Zn at 1.93 Å (3 O), Zn at 2.09 Å (4 O), Zn at 2.16 Å (3 O)", "Bader_charge_e": -0.78}]}, "search": "21 relaxations at neighbouring places, 31 NEBs and 26 saddles, some of which may be the same", "hops": [{"hop": "F moves to another place", "its_move_Å": 3.02, "its_metals": {"kept": "Zn", "lost": "Zn2", "gained": "In2"}, "saddles_on_the_way": 1, "film's_change": {"furthest_move": "F by 3.02 Å", "move_over_0.5_Å": "1 F, 6 O, 2 Zn and 2 In", "bonds_broken": "6 In–O and 2 Zn–O", "bonds_made": "3 In–O and 4 Zn–O"}, "saddle": {"its_unstable_mode_moves_most": "F", "its_anions": [{"atom": "F", "its_metals_(and_how_many_O_each_has)": "Zn at 1.98 Å (4 O), Zn at 2.01 Å (3 O), Zn at 2.16 Å (4 O)", "Bader_charge_e": -0.8}], "atoms_within_3.5_Å_of_the_moving_F_xyz": "F 0.00 0.00 0.00; Zn 1.03 1.23 1.15; Zn -1.27 -1.56 0.06; Zn 1.55 -1.00 -1.13; O 2.37 0.67 -0.41; O -0.22 -2.09 -1.37; O -0.56 0.99 2.36; O -2.64 -0.24 0.29; In 1.11 1.94 -1.71; O -1.23 1.62 -2.09; O 1.07 0.12 -2.85; In -0.92 -0.48 -2.98; O 0.92 3.10 0.24; In -2.67 1.09 1.90", "imaginary_wavenumber_cm⁻¹": 88}, "end": {"it_is": "a fluoride ion", "its_anions": [{"atom": "F", "its_metals_(and_how_many_O_each_has)": "In at 2.18 Å (5 O), Zn at 2.46 Å (4 O), In at 2.64 Å (6 O)", "Bader_charge_e": -0.82}]}, "end_over_the_start_eV": {"r²SCAN": 0.66, "HSE06": 0.6, "DD-PBE0": 0.59, "HISS": 0.54, "HSE06, relaxed": 0.59}, "barrier_eV": {"r²SCAN": 1.03, "HSE06": 1.03, "DD-PBE0": 1.03, "HISS": 1.07, "HSE06, relaxed": 1.04}, "barrier's_range_across_methods": {"eV": 0.04, "percent_of_their_mean": 4}, "zero-point_change_eV": -0.01, "rates": {"100 °C": {"prefactor_THz": 11.0, "log10_of_the_rate_per_second": {"r²SCAN": -0.9, "HSE06": -0.9, "DD-PBE0": -0.8, "HISS": -1.4, "HSE06, relaxed": -1.0}, "range_in_decades": 0.5}, "250 °C": {"prefactor_THz": 11.0, "log10_of_the_rate_per_second": {"r²SCAN": 3.1, "HSE06": 3.1, "DD-PBE0": 3.2, "HISS": 2.8, "HSE06, relaxed": 3.1}, "range_in_decades": 0.4}, "400 °C": {"prefactor_THz": 12.0, "log10_of_the_rate_per_second": {"r²SCAN": 5.3, "HSE06": 5.4, "DD-PBE0": 5.4, "HISS": 5.1, "HSE06, relaxed": 5.3}, "range_in_decades": 0.3}}}, {"hop": "F changes places with an O", "its_move_Å": 2.94, "its_metals": {"kept": "Zn2", "lost": "Zn", "gained": "In2"}, "saddles_on_the_way": 2, "film's_change": {"furthest_move": "F by 2.94 Å", "move_over_0.5_Å": "1 F, 3 O and 1 Zn", "bonds_broken": "2 In–O and 1 Zn–O", "bonds_made": "1 In–O and 2 Zn–O"}, "saddle": {"its_unstable_mode_moves_most": "O", "its_anions": [{"atom": "F", "its_metals_(and_how_many_O_each_has)": "Zn at 1.93 Å (4 O), In at 2.17 Å (5 O)", "Bader_charge_e": -0.8}], "moving_O's_metals": "Zn at 1.86 Å (4 O), Zn at 1.92 Å (4 O), In at 2.05 Å (6 O)", "atoms_within_3.5_Å_of_the_moving_O_xyz": "O 0.00 0.00 0.00; Zn -0.03 0.94 1.61; Zn 0.65 -1.57 -0.89; In 0.17 1.45 -1.44; Zn -1.85 -1.57 0.62; O 0.28 -0.33 -2.67; F 1.93 -1.96 0.50; O -1.55 -0.13 2.36; O 0.04 2.77 0.67; O -1.19 -2.41 -0.99; O -2.12 1.21 -1.84; In -1.74 -0.90 -2.70; O 1.42 0.68 2.94", "imaginary_wavenumber_cm⁻¹": 73}, "end": {"it_is": "a fluoride ion", "its_anions": [{"atom": "F", "its_metals_(and_how_many_O_each_has)": "Zn at 2.29 Å (3 O), In at 2.29 Å (6 O), In at 2.30 Å (5 O), Zn at 2.33 Å (4 O)", "Bader_charge_e": -0.81}]}, "end_over_the_start_eV": {"r²SCAN": 0.58, "HSE06": 0.63, "DD-PBE0": 0.63, "HISS": 0.67, "HSE06, relaxed": 0.63}, "barrier_eV": {"r²SCAN": 1.38, "HSE06": 1.35, "DD-PBE0": 1.35, "HISS": 1.41, "HSE06, relaxed": 1.36}, "barrier's_range_across_methods": {"eV": 0.05, "percent_of_their_mean": 4}, "zero-point_change_eV": 0.0, "rates": {"100 °C": {"prefactor_THz": 2.5, "log10_of_the_rate_per_second": {"r²SCAN": -6.3, "HSE06": -5.9, "DD-PBE0": -5.9, "HISS": -6.6, "HSE06, relaxed": -5.9}, "range_in_decades": 0.7}, "250 °C": {"prefactor_THz": 2.7, "log10_of_the_rate_per_second": {"r²SCAN": -0.9, "HSE06": -0.6, "DD-PBE0": -0.6, "HISS": -1.1, "HSE06, relaxed": -0.6}, "range_in_decades": 0.5}, "400 °C": {"prefactor_THz": 2.7, "log10_of_the_rate_per_second": {"r²SCAN": 2.1, "HSE06": 2.3, "DD-PBE0": 2.3, "HISS": 1.9, "HSE06, relaxed": 2.3}, "range_in_decades": 0.4}}}], "barriers_of_the_other_hops_that_were_found,_in_r²SCAN_at_the_lower_cutoff_eV": [1.97, 2.08]}], "note_on_the_runs": "A run of rough relaxations has up to four, with the time of all and the steps of the longest.", "run_times": ["rough r²SCAN relaxations of a search, in our DFT code, 6 runs (169 atoms): 175 to 1,369 s each on 4 vCPUs (AMD EPYC, Intel Xeon).", "rough r²SCAN bands, with their saddles and descents, in our DFT code, 31 runs (169 atoms): 330 to 5,717 s each on 4 vCPUs (AMD EPYC, Intel Xeon).", "r²SCAN saddle search and single point, in our DFT code, 2 runs (169 atoms): 291 to 296 s each on 8 vCPUs (Intel Xeon).", "single points in HSE06, DD-PBE0, HISS, with the search for lower states, in our DFT code, 4 runs (169 atoms): 750 to 1,858 s each on 16 vCPUs (AMD EPYC, Intel Xeon).", "HSE06 saddle search and single point, in our DFT code (169 atoms): 994 s on 16 vCPUs (Intel Xeon).", "r²SCAN relaxation and single point, in our DFT code, 2 runs (169 atoms): 246 to 249 s each on 8 vCPUs (AMD EPYC, Intel Xeon).", "HSE06 relaxation and single point, in our DFT code, 2 runs (169 atoms): 626 to 1,135 s each on 16 vCPUs (Intel Xeon).", "the whole cell's rough r²SCAN force constants, by finite differences, in our DFT code, 3 runs (169 atoms): 203 to 239 s each on one H100.", "HSE06 saddle search and single point, in our DFT code (169 atoms): 33 s on one H100."]}